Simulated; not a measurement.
{"series": "Pd clusters on β-Si₃N₄(10-10) with 4.5 NH₂ and 4.5 NH per nm²", "what_changes": "the number of atoms", "about": "These values are gathered from the members' own records, and the series may have further members that aren't given here. A pair of members is compared in the methods that have both. The methods disagree on it if two put it in opposite orders, each by more than any stated margin, and it's otherwise too close to tell if one is within that margin. Signs are counted likewise. A percentage is null where the mean size is within the margin. Agreement between methods doesn't show that they're right.", "quantities": [{"quantity": "heaped less flat, for the whole cluster (positive if flat is lower), in eV", "methods_and_checks": ["Slab DFT in our DFT code, on the lowest flat and heaped clusters that a search with learned potentials and DFT found. Each semilocal method relaxed those, and any hybrid's or VASP's values are single points. A positive binding is a gain. One that breaks or much stretches a bond of the slab counts as reacted, and is used only where no other was found, or where most clusters react. A cluster is heaped if an atom sits on top of others, or stands over 1.2 Å above one and clearly further from the slab, so an upright one counts. Any other is called flat, and can be tilted, puckered or even three-dimensional. Either may be a saddle. This method missed our own marks against measurements. In r²SCAN+rVV10, dimers' binding on metals had a median error of 47% (0.09 eV; always guessing the measured median gives 34%), too strong in 6 of 14, with the right sign in 10 of 11 changes over 0.1 eV. Lone atoms' binding, nearly all on metals, had a median error of 26% (0.53 eV; always guessing the measured median gives 15%), too strong in 21 of 26, with the right sign in 48 of 62 changes over 0.1 eV. Whether the flat cluster of six is the lower gave the observed wetting in 50 of 59 pairs, and wrongly said 'wets' in 9 and 'does not wet' in 0, while guessing that metals alone are wetted gets 50. No nitride, silica or passivated face was among these. The search can miss a form's lowest cluster, and the slab, its mesh or a sheet's cell can be too small. A search of twice the effort from another seed, on 25 random pairs whose surface mostly stays intact, ended over 0.1 eV lower for 8 of 129 structures and as much higher for 1 (by at most 1.2 eV, or 11% of that one's binding against free atoms). It found 6 forms that the first hadn't, and missed 3. With a denser mesh (and a metal one layer thicker) or a wider sheet, the binding per atom of 12 clusters of four against free atoms moved by at most 0.09 eV (2%). Heaped less flat moved by at most 0.11 eV (10% of its mean size), but for one case whose new search missed the lowest heap, by 2.0 eV."], "members": [{"member": "2 atoms", "note": "Its own record lists doubts.", "r²SCAN+rVV10": 0.41, "PBEsol": 0.43, "rev-vdW-DF2": 0.34, "HSE06+D3(BJ)": 0.4}, {"member": "3 atoms", "note": "Its flat form's atoms differ in height by 0.9 Å, so that form isn't a level layer. Its own record lists doubts.", "r²SCAN+rVV10": 0.02, "PBEsol": -0.12, "rev-vdW-DF2": -0.21}, {"member": "4 atoms", "note": "Its flat form's atoms differ in height by 1.0 Å, so that form isn't a level layer. Its own record lists doubts.", "r²SCAN+rVV10": -0.21, "PBEsol": -0.13, "rev-vdW-DF2": -0.07, "HSE06+D3(BJ)": -0.25}, {"member": "5 atoms", "note": "Its flat form's atoms differ in height by 1.2 Å, so that form isn't a level layer. Its own record lists doubts.", "r²SCAN+rVV10": -0.85, "PBEsol": -0.84, "rev-vdW-DF2": -0.84}], "agreement": {"margin": 0.05, "all methods": {"on_each_member's_sign": {"agree": 3, "disagree": 0, "too_close_to_tell": 1}, "on_each_pair's_order": {"agree": 5, "disagree": 1}}, "PBEsol against r²SCAN+rVV10": {"on_each_member's_sign": {"agree": 3, "disagree": 0, "too_close_to_tell": 1}, "on_each_pair's_order": {"agree": 5, "disagree": 0, "too_close_to_tell": 1}, "mean_difference": -0.0075, "mean_absolute_difference_as_percent_of_the_mean_size": 16.8, "mean_absolute_difference_in_changes_between_members_as_percent_of_their_mean_size": 16.7}, "rev-vdW-DF2 against r²SCAN+rVV10": {"on_each_member's_sign": {"agree": 3, "disagree": 0, "too_close_to_tell": 1}, "on_each_pair's_order": {"agree": 5, "disagree": 1}, "mean_difference": -0.0375, "mean_absolute_difference_as_percent_of_the_mean_size": 30.2, "mean_absolute_difference_in_changes_between_members_as_percent_of_their_mean_size": 29.7}, "HSE06+D3(BJ) against r²SCAN+rVV10": {"on_each_member's_sign": {"agree": 2, "disagree": 0}, "on_each_pair's_order": {"agree": 1, "disagree": 0}, "mean_difference": -0.025, "mean_absolute_difference_as_percent_of_the_mean_size": 8.1, "mean_absolute_difference_in_changes_between_members_as_percent_of_their_mean_size": 4.8}}}, {"quantity": "binding of the last atom, against a lone adatom, in eV", "methods_and_checks": ["Slab DFT in our DFT code, on the lowest flat and heaped clusters that a search with learned potentials and DFT found. Each semilocal method relaxed those, and any hybrid's or VASP's values are single points. A positive binding is a gain. One that breaks or much stretches a bond of the slab counts as reacted, and is used only where no other was found, or where most clusters react. A cluster is heaped if an atom sits on top of others, or stands over 1.2 Å above one and clearly further from the slab, so an upright one counts. Any other is called flat, and can be tilted, puckered or even three-dimensional. Either may be a saddle. This method missed our own marks against measurements. In r²SCAN+rVV10, dimers' binding on metals had a median error of 47% (0.09 eV; always guessing the measured median gives 34%), too strong in 6 of 14, with the right sign in 10 of 11 changes over 0.1 eV. Lone atoms' binding, nearly all on metals, had a median error of 26% (0.53 eV; always guessing the measured median gives 15%), too strong in 21 of 26, with the right sign in 48 of 62 changes over 0.1 eV. Whether the flat cluster of six is the lower gave the observed wetting in 50 of 59 pairs, and wrongly said 'wets' in 9 and 'does not wet' in 0, while guessing that metals alone are wetted gets 50. No nitride, silica or passivated face was among these. The search can miss a form's lowest cluster, and the slab, its mesh or a sheet's cell can be too small. A search of twice the effort from another seed, on 25 random pairs whose surface mostly stays intact, ended over 0.1 eV lower for 8 of 129 structures and as much higher for 1 (by at most 1.2 eV, or 11% of that one's binding against free atoms). It found 6 forms that the first hadn't, and missed 3. With a denser mesh (and a metal one layer thicker) or a wider sheet, the binding per atom of 12 clusters of four against free atoms moved by at most 0.09 eV (2%). Heaped less flat moved by at most 0.11 eV (10% of its mean size), but for one case whose new search missed the lowest heap, by 2.0 eV."], "members": [{"member": "2 atoms", "note": "Its own record lists doubts.", "r²SCAN+rVV10": 0.51, "PBEsol": 0.32, "rev-vdW-DF2": 0.46, "HSE06+D3(BJ)": 0.27}, {"member": "3 atoms", "note": "Its flat form's atoms differ in height by 0.9 Å, so that form isn't a level layer. Its own record lists doubts.", "r²SCAN+rVV10": 1.06, "PBEsol": 0.76, "rev-vdW-DF2": 1.06}, {"member": "4 atoms", "note": "Its flat form's atoms differ in height by 1.0 Å, so that form isn't a level layer. Its own record lists doubts.", "r²SCAN+rVV10": 1.67, "PBEsol": 1.27, "rev-vdW-DF2": 1.34}, {"member": "5 atoms", "note": "Its flat form's atoms differ in height by 1.2 Å, so that form isn't a level layer. Its own record lists doubts.", "r²SCAN+rVV10": 1.35, "PBEsol": 1.33, "rev-vdW-DF2": 1.33}, {"member": "6 atoms", "note": "Its flat form's atoms differ in height by 1.0 Å, so that form isn't a level layer. Its own record lists doubts.", "r²SCAN+rVV10": 1.15, "PBEsol": 0.97, "rev-vdW-DF2": 0.99}], "agreement": {"margin": 0.05, "all methods": {"on_each_member's_sign": {"agree": 5, "disagree": 0}, "on_each_pair's_order": {"agree": 8, "disagree": 2}}, "PBEsol against r²SCAN+rVV10": {"on_each_member's_sign": {"agree": 5, "disagree": 0}, "on_each_pair's_order": {"agree": 9, "disagree": 1}, "mean_difference": -0.218, "mean_absolute_difference_as_percent_of_the_mean_size": 19.0, "mean_absolute_difference_in_changes_between_members_as_percent_of_their_mean_size": 33.7}, "rev-vdW-DF2 against r²SCAN+rVV10": {"on_each_member's_sign": {"agree": 5, "disagree": 0}, "on_each_pair's_order": {"agree": 8, "disagree": 1, "too_close_to_tell": 1}, "mean_difference": -0.112, "mean_absolute_difference_as_percent_of_the_mean_size": 9.8, "mean_absolute_difference_in_changes_between_members_as_percent_of_their_mean_size": 30.7}}}, {"quantity": "energy per atom over the bulk metal, in eV", "methods_and_checks": ["Slab DFT in our DFT code, on the lowest flat and heaped clusters that a search with learned potentials and DFT found. Each semilocal method relaxed those, and any hybrid's or VASP's values are single points. A positive binding is a gain. One that breaks or much stretches a bond of the slab counts as reacted, and is used only where no other was found, or where most clusters react. A cluster is heaped if an atom sits on top of others, or stands over 1.2 Å above one and clearly further from the slab, so an upright one counts. Any other is called flat, and can be tilted, puckered or even three-dimensional. Either may be a saddle. This method missed our own marks against measurements. In r²SCAN+rVV10, dimers' binding on metals had a median error of 47% (0.09 eV; always guessing the measured median gives 34%), too strong in 6 of 14, with the right sign in 10 of 11 changes over 0.1 eV. Lone atoms' binding, nearly all on metals, had a median error of 26% (0.53 eV; always guessing the measured median gives 15%), too strong in 21 of 26, with the right sign in 48 of 62 changes over 0.1 eV. Whether the flat cluster of six is the lower gave the observed wetting in 50 of 59 pairs, and wrongly said 'wets' in 9 and 'does not wet' in 0, while guessing that metals alone are wetted gets 50. No nitride, silica or passivated face was among these. The search can miss a form's lowest cluster, and the slab, its mesh or a sheet's cell can be too small. A search of twice the effort from another seed, on 25 random pairs whose surface mostly stays intact, ended over 0.1 eV lower for 8 of 129 structures and as much higher for 1 (by at most 1.2 eV, or 11% of that one's binding against free atoms). It found 6 forms that the first hadn't, and missed 3. With a denser mesh (and a metal one layer thicker) or a wider sheet, the binding per atom of 12 clusters of four against free atoms moved by at most 0.09 eV (2%). Heaped less flat moved by at most 0.11 eV (10% of its mean size), but for one case whose new search missed the lowest heap, by 2.0 eV."], "members": [{"member": "2 atoms", "note": "Its own record lists doubts.", "r²SCAN+rVV10": 2.31, "PBEsol": 2.2, "rev-vdW-DF2": 2.12}, {"member": "3 atoms", "note": "Its flat form's atoms differ in height by 0.9 Å, so that form isn't a level layer. Its own record lists doubts.", "r²SCAN+rVV10": 2.04, "PBEsol": 2.0, "rev-vdW-DF2": 1.84}, {"member": "4 atoms", "note": "Its flat form's atoms differ in height by 1.0 Å, so that form isn't a level layer. Its own record lists doubts.", "r²SCAN+rVV10": 1.75, "PBEsol": 1.78, "rev-vdW-DF2": 1.64}, {"member": "5 atoms", "note": "Its flat form's atoms differ in height by 1.2 Å, so that form isn't a level layer. Its own record lists doubts.", "r²SCAN+rVV10": 1.64, "PBEsol": 1.63, "rev-vdW-DF2": 1.51}, {"member": "6 atoms", "note": "Its flat form's atoms differ in height by 1.0 Å, so that form isn't a level layer. Its own record lists doubts.", "r²SCAN+rVV10": 1.6, "PBEsol": 1.59, "rev-vdW-DF2": 1.49}], "agreement": {"margin": 0.04, "all methods": {"on_each_member's_sign": {"agree": 5, "disagree": 0}, "on_each_pair's_order": {"agree": 9, "disagree": 0, "too_close_to_tell": 1}}, "PBEsol against r²SCAN+rVV10": {"on_each_member's_sign": {"agree": 5, "disagree": 0}, "on_each_pair's_order": {"agree": 9, "disagree": 0, "too_close_to_tell": 1}, "mean_difference": -0.028, "mean_absolute_difference_as_percent_of_the_mean_size": 2.1, "mean_absolute_difference_in_changes_between_members_as_percent_of_their_mean_size": 17.0}, "rev-vdW-DF2 against r²SCAN+rVV10": {"on_each_member's_sign": {"agree": 5, "disagree": 0}, "on_each_pair's_order": {"agree": 9, "disagree": 0, "too_close_to_tell": 1}, "mean_difference": -0.148, "mean_absolute_difference_as_percent_of_the_mean_size": 7.9, "mean_absolute_difference_in_changes_between_members_as_percent_of_their_mean_size": 14.3}}}]}